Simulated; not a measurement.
{"series": "Adsorption of aldehydes and ketones on amorphous SiO₂ with 4.1 Si–CH₃ per nm²", "what_changes": "the groups on the carbonyl", "about": "These values are gathered from the members' own records, and the series may have further members that aren't given here. A pair of members is compared in the methods that have both. The methods disagree on it if two put it in opposite orders, each by more than any stated margin, and it's otherwise too close to tell if one is within that margin. Signs are counted likewise. A percentage is null where the mean size is within the margin. Agreement between methods doesn't show that they're right.", "quantities": [{"quantity": "adsorption energy, in eV", "methods_and_checks": ["Plane-wave PAW DFT, with one adsorbate in a periodic slab's cell. A learned potential proposed the poses, r²SCAN+rVV10 relaxed the best, and the other functionals took its lowest structure, which they relaxed again on metals and left as it was elsewhere, so another form may be lower in them. Each value is for the lowest structure found in which the adsorbate stays whole, counted from the clean slab and the free adsorbate, and is negative for binding. A member that reacted in every start, or in effect in its lowest structure, is missing. Reactions weren't searched for and no barrier was calculated, so a member with no remark on a lower product may be only metastable too. Members can also differ in their cell, as each one's coverage shows, and unlike surfaces in their slab's thickness and in how fully they're ended."], "members": [{"member": "MeCHO", "note": "0.7 per nm²; no bond to the surface, reaching below the outermost atoms; the search also met a lower product of a reaction, at -1.96 eV in r²SCAN+rVV10; its class is unchecked against measurements", "r²SCAN+rVV10": -0.48, "rev-vdW-DF2": -0.45, "RPBE-D3": -0.48, "HSE06-D3": -0.53, "ωB97M-V": -0.51}, {"member": "acetone", "note": "0.7 per nm²; no bond to the surface, reaching below the outermost atoms; the search also met a lower product of a reaction, at -1.66 eV in r²SCAN+rVV10; its class is unchecked against measurements", "r²SCAN+rVV10": -0.51, "rev-vdW-DF2": -0.47, "RPBE-D3": -0.49, "HSE06-D3": -0.55, "ωB97M-V": -0.56}, {"member": "butanal", "note": "0.7 per nm²; no bond to the surface, reaching below the outermost atoms; the search also met a lower product of a reaction, at -1.97 eV in r²SCAN+rVV10; its class is unchecked against measurements", "r²SCAN+rVV10": -0.55, "rev-vdW-DF2": -0.53, "RPBE-D3": -0.57, "HSE06-D3": -0.64, "ωB97M-V": -0.6}, {"member": "benzaldehyde", "note": "0.7 per nm²; no bond to the surface, reaching below the outermost atoms; the search also met a lower product of a reaction, at -1.89 eV in r²SCAN+rVV10; its class is unchecked against measurements", "r²SCAN+rVV10": -0.75, "rev-vdW-DF2": -0.64, "RPBE-D3": -0.62, "HSE06-D3": -0.8, "ωB97M-V": -0.85}], "agreement": {"margin": 0.05, "all methods": {"on_each_member's_sign": {"agree": 4, "disagree": 0}, "on_each_pair's_order": {"agree": 3, "disagree": 0, "too_close_to_tell": 3}}, "rev-vdW-DF2 against r²SCAN+rVV10": {"on_each_member's_sign": {"agree": 4, "disagree": 0}, "on_each_pair's_order": {"agree": 4, "disagree": 0, "too_close_to_tell": 2}, "mean_difference": 0.05, "mean_absolute_difference_as_percent_of_the_mean_size": 8.7, "mean_absolute_difference_in_changes_between_members_as_percent_of_their_mean_size": 32.9}, "RPBE-D3 against r²SCAN+rVV10": {"on_each_member's_sign": {"agree": 4, "disagree": 0}, "on_each_pair's_order": {"agree": 3, "disagree": 0, "too_close_to_tell": 3}, "mean_difference": 0.0325, "mean_absolute_difference_as_percent_of_the_mean_size": 7.4, "mean_absolute_difference_in_changes_between_members_as_percent_of_their_mean_size": 55.3}, "HSE06-D3 against r²SCAN+rVV10": {"on_each_member's_sign": {"agree": 4, "disagree": 0}, "on_each_pair's_order": {"agree": 4, "disagree": 0, "too_close_to_tell": 2}, "mean_difference": -0.0575, "mean_absolute_difference_as_percent_of_the_mean_size": 10.0, "mean_absolute_difference_in_changes_between_members_as_percent_of_their_mean_size": 17.6}, "ωB97M-V against r²SCAN+rVV10": {"on_each_member's_sign": {"agree": 4, "disagree": 0}, "on_each_pair's_order": {"agree": 4, "disagree": 0, "too_close_to_tell": 2}, "mean_difference": -0.0575, "mean_absolute_difference_as_percent_of_the_mean_size": 10.0, "mean_absolute_difference_in_changes_between_members_as_percent_of_their_mean_size": 24.7}}}]}